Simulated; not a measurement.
{"material": "R-3m Bi₃Se₄(0001) on P-3m1 SnSe₂(0001)", "family": "metals on semiconductors and insulators", "design": {"substrate": "SnSe2", "film": "Bi3Se4", "fit": 1}, "method": "One abrupt interface between two stoichiometric slabs in vacuum, at 0 K, with the film strained to the substrate. Indices are on the axes of each space group's standard setting. Each crystal was relaxed beforehand in r²SCAN+rVV10 in VASP. The learned potential PET-MAD ranked its faces and endings, and with D3 chose the arrangement, and but for magnetic metals and some other magnets set the film's thinning and inner displacements and each slab's far face, which DFT holds as they are. r²SCAN+rVV10 in our DFT code (PAW, 480 eV, dipole correction) relaxed up to 6 Å on each side of the interface, and the same atoms of each slab alone, for up to three pairs of endings. The values are those of the pair with the highest work of separation less the cost of its two cuts, which is the potential's less what the bare slabs gain in DFT. Band edges are those of the unstrained bulk crystals in HSE06, plus any spin–orbit shift from r²SCAN in VASP, lined up by the atoms' potentials in each slab's middle, and followed to the interface along any field there.", "check_against_measurements": {"summary": "The barriers were compared with published measurements on 249 pairs, whatever face was measured and with a pair's two barriers related by its measured gap, and were 0.45 eV off for electrons and 0.53 for holes (root mean square), with the largest misses on wide gaps. Their differences between two substrates under one metal beat predicting none, though for electrons only narrowly without the gaps of over 5 eV, but those between two metals on one substrate didn't: they were 0.44 eV off against 0.38, though 70% of those measured at 0.2 eV or more had the right sign. The works were compared with those of 62 pairs, mostly from liquid drops on ceramics or glass and then raised by 28% (the median by which the solid metals' calculated surface energies exceed their liquids' measured surface tensions), and were 0.76 J/m² too high on average, most of all on nitrides, SiC and diamond, and their differences were worse than predicting none (1.04 against 0.54 J/m²). The dipole is unchecked. Where two metals' barriers were calculated to differ by 0.65 eV or more, the measured difference was typically a third of that, so a ranking of metals is the calculation's, and may not hold in real contacts. The 25 electron barriers that were calculated at 0.6 eV or less, with 1.5 eV or more for holes, were 0.5 eV too low on average. About a fifth of the library was added after this comparison: most of its magnets, ordered alloys and semimetals, every crystal of over 24 atoms, and those with Pr, Nd or a noble gas. Eleven electron barriers with those metals, seven of them Cr's, were then 0.77 eV off, or 0.43 without Cr on BN, which was 2.2 eV too low. Three more were stopped unfinished.", "properties": {"electron barrier": {"bar": "missed, with an error in a change of substrate of 0.63 eV, against a bar of 0.40 and 1.31 for predicting no change", "least_change_taken_as_resolved": "0.65 eV"}, "hole barrier": {"bar": "missed, with an error in a change of substrate of 0.80 eV, against a bar of 0.40 and 1.71 for predicting no change", "least_change_taken_as_resolved": "0.8 eV"}}, "failed": {"a barrier's change between two metals on one substrate": "an error of 0.44 eV, against a bar of 0.40 and 0.38 for predicting no change", "work of separation": "an error in a change of 1.04 J/m², against a bar of 0.45 and 0.54 for predicting no change"}}, "known_limit": "Against measurements of liquid metals on crystals with a gap, this method's works of separation did worse than predicting no change. They are those of ideal, clean faces, and can be many times the measured ones, above all on diamond, SiC and nitrides.", "warnings": ["Nothing tests how far the two crystals would react in time, or whether this interface could be grown. Other faces, endings or oxygen contents can give very different values."], "caution": "Some of these results are doubtful; see the notes after them.", "substrate": {"formula": "SnSe2", "space_group": "P-3m1", "lattice_lengths_A": [3.835, 3.835, 6.22], "face": "(0001)", "cells_in_the_ending": 1, "outer_planes_before_relaxing": "Se, Sn at 1.6 Å", "on_the_relaxed_bare_face": "each element's outermost atom lies at a depth of 0.0 Å for Se and 1.6 Å for Sn", "hse06_gap_eV": 1.27, "r2scan_rvv10_gap_without_spin_orbit_coupling_eV": 0.89, "spin_orbit_coupling_included": true, "bare_ionisation_energy_eV": 6.46, "bare_electron_affinity_eV": 5.19}, "film": {"formula": "Bi3Se4", "space_group": "R-3m", "lattice_lengths_A": [4.327, 4.327, 37.874], "face": "(0001)", "cells_in_the_ending": 1, "outer_planes_before_relaxing": "Se, Bi at 1.4 Å", "on_the_relaxed_bare_face": "each element's outermost atom lies at a depth of 0.0 Å for Se and 1.3 Å for Bi", "note": "The lattice lengths are the unstrained crystal's, and the bare levels the strained film's.", "bare_work_function_eV": 4.92}, "fit": "3 cells of Bi₃Se₄(0001) on 4 of SnSe₂(0001), with [1-100] along [11-20], in 50.9 Å² and 69 atoms; the film is strained by +2.3% and +2.3% in the plane and −3.7% along its normal", "values": {"electron_barrier_eV": 0.18, "hole_barrier_eV": 1.09, "work_of_separation_J_per_m2": 0.23, "shortest_distance_across_A": 3.48, "interface_dipole_eV": -0.45}, "standard_errors": {"electron_barrier_eV": 0.2, "hole_barrier_eV": 0.2, "interface_dipole_eV": 0.2}, "definitions": {"electron_barrier_eV": "The substrate's conduction edge less the Fermi level.", "hole_barrier_eV": "The Fermi level less the substrate's valence edge.", "work_of_separation_J_per_m2": "The energy to part the interface into two relaxed slabs, with the film still strained.", "shortest_distance_across_A": "The shortest distance between an atom of the substrate and one of the film.", "interface_dipole_eV": "How far joining raises the film's levels against the substrate's, from where a common vacuum level puts them.", "standard_errors": "Rough allowances for tied endings, a field in a slab, charge in r²SCAN's bands or a semimetal's gap on the k-mesh. They aren't statistical, and leave out the method's own error."}, "search": ["the learned potential PET-MAD, with D3's dispersion, relaxed 32 placings, and has a work of separation of 0.26 J/m² for this one", "SnSe₂ ends, before relaxing and in one cell of its face, in Se, Sn at 1.6 Å", "Bi₃Se₄ ends, before relaxing and in one cell of its face, in Se, Bi at 1.4 Å"], "other_endings": [], "bonding": "shortest distance across 3.48 Å (Se–Se, the film's atom first); contacts within 1.17 times their covalent radii and 0.7 Å of both atoms' shortest: none", "structure": {"cell_A": [[7.669, 0.0, 0.0], [-3.834, 6.642, 0.0], [0.0, 0.0, 48.0]], "symbols": "Se Sn Se Se Sn Se Se Sn Se Se Sn Se Se Sn Se Se Sn Se Se Sn Se Se Sn Se Se Sn Se Se Sn Se Se Sn Se Se Sn Se Se Sn Se Se Sn Se Se Sn Se Se Sn Se Se Bi Se Bi Se Bi Se Se Bi Se Bi Se Bi Se Se Bi Se Bi Se Bi Se", "substrate_atoms": 48, "positions_from_the_learned_potential_A": [[1.92, 1.11, 6.75], [0.01, 0.0, 8.32], [0.0, 2.22, 9.89], [1.92, 1.11, 12.92], [0.0, 0.0, 14.5], [0.0, 2.21, 16.07], [1.92, 1.11, 19.14], [0.0, 0.0, 20.72], [0.0, 2.21, 22.29], [1.91, 1.09, 25.33], [0.01, 0.0, 26.89], [-0.02, 2.25, 28.47], [0.01, 4.43, 6.75], [-1.91, 3.32, 8.32], [-1.91, 5.54, 9.89], [0.0, 4.43, 12.92], [-1.92, 3.32, 14.5], [-1.92, 5.53, 16.07], [0.0, 4.43, 19.14], [-1.92, 3.32, 20.72], [-1.92, 5.53, 22.29], [0.0, 4.43, 25.33], [5.75, 3.32, 26.9], [-1.91, 5.53, 28.49], [5.76, 1.11, 6.75], [3.84, 0.0, 8.32], [3.84, 2.22, 9.89], [5.75, 1.11, 12.92], [3.83, -0.0, 14.5], [3.83, 2.21, 16.07], [5.75, 1.11, 19.14], [3.83, -0.0, 20.72], [3.83, 2.21, 22.29], [5.75, 1.1, 25.34], [0.01, 6.63, 26.89], [3.81, 2.17, 28.47], [3.84, 4.43, 6.75], [1.93, 3.32, 8.32], [1.92, 5.54, 9.89], [3.83, 4.43, 12.92], [1.92, 3.32, 14.5], [1.92, 5.53, 16.07], [3.83, 4.43, 19.14], [1.92, 3.32, 20.72], [1.92, 5.53, 22.29], [3.85, 4.42, 25.32], [1.92, 3.31, 26.87], [1.97, 5.53, 28.46], [4.54, 3.26, 41.25], [-0.57, 3.26, 39.93], [-1.85, 5.48, 38.0], [0.71, 5.48, 36.43], [-0.53, 3.2, 34.88], [-1.84, 5.49, 33.01], [0.61, 5.49, 31.62], [0.71, 5.48, 41.25], [3.27, 5.48, 39.93], [5.82, 1.05, 38.0], [0.71, 1.06, 36.43], [3.19, 5.48, 34.88], [5.83, 1.06, 32.89], [0.76, 0.98, 31.61], [0.71, 1.05, 41.25], [3.27, 1.05, 39.93], [1.99, 3.27, 38.0], [4.55, 3.27, 36.43], [3.3, 1.12, 34.88], [1.99, 3.27, 32.89], [4.6, 3.36, 31.62]], "relaxed_positions_A": [[1.92, 1.11, 6.75], [0.01, 0.0, 8.32], [0.0, 2.22, 9.89], [1.92, 1.11, 12.92], [0.0, 0.0, 14.5], [0.0, 2.21, 16.07], [1.92, 1.11, 19.14], [0.0, 0.0, 20.72], [0.0, 2.21, 22.29], [1.91, 1.1, 25.31], [0.01, 0.0, 26.89], [-0.01, 2.24, 28.46], [0.01, 4.43, 6.75], [-1.91, 3.32, 8.32], [-1.91, 5.54, 9.89], [0.0, 4.43, 12.92], [-1.92, 3.32, 14.5], [-1.92, 5.53, 16.07], [0.0, 4.43, 19.14], [-1.92, 3.32, 20.72], [-1.92, 5.53, 22.29], [-0.0, 4.43, 25.31], [5.75, 3.32, 26.89], [-1.91, 5.53, 28.48], [5.76, 1.11, 6.75], [3.84, 0.0, 8.32], [3.84, 2.22, 9.89], [5.75, 1.11, 12.92], [3.83, 0.0, 14.5], [3.83, 2.21, 16.07], [5.75, 1.11, 19.14], [3.83, 0.0, 20.72], [3.83, 2.21, 22.29], [5.75, 1.1, 25.32], [0.01, 6.63, 26.89], [3.81, 2.18, 28.46], [3.84, 4.43, 6.75], [1.93, 3.32, 8.32], [1.92, 5.54, 9.89], [3.83, 4.43, 12.92], [1.92, 3.32, 14.5], [1.92, 5.53, 16.07], [3.83, 4.43, 19.14], [1.92, 3.32, 20.72], [1.92, 5.53, 22.29], [3.85, 4.42, 25.31], [1.92, 3.32, 26.87], [1.97, 5.53, 28.45], [4.54, 3.27, 41.28], [-0.57, 3.27, 39.95], [-1.85, 5.49, 38.03], [0.71, 5.49, 36.46], [-0.55, 3.23, 34.9], [-1.85, 5.49, 33.05], [0.64, 5.48, 31.67], [0.71, 5.48, 41.28], [3.27, 5.48, 39.95], [5.82, 1.06, 38.03], [0.71, 1.06, 36.46], [3.22, 5.49, 34.9], [5.83, 1.07, 32.95], [0.75, 1.0, 31.67], [0.71, 1.05, 41.28], [3.27, 1.06, 39.95], [1.99, 3.27, 38.03], [4.55, 3.27, 36.46], [3.29, 1.1, 34.9], [1.99, 3.27, 32.95], [4.58, 3.34, 31.67]], "largest_force_eV_per_A": 0.03}, "notes_on_the_results": {"warnings": ["The Fermi level has reached r²SCAN's own conduction band, whose carriers hold it back, so the barriers are less sure. The edges are read just behind the relaxed atoms."]}, "run_times": ["structure search with the learned potential PET-MAD and D3 (69 atoms): 71 s on 16 vCPUs (Intel Xeon).", "r²SCAN+rVV10 potentials and edges of a bulk crystal in our DFT code (3 atoms): 5 s on 16 vCPUs (Intel Xeon).", "HSE06 band edges of a bulk crystal in our DFT code (3 atoms): 6 s on 16 vCPUs (AMD EPYC).", "r²SCAN+rVV10 relaxation of a slab in our DFT code, 3 runs (21 to 69 atoms): 24 to 234 s each on 16 vCPUs (AMD EPYC, Intel Xeon).", "r²SCAN+rVV10 single point of a slab in our DFT code, 3 runs (21 to 69 atoms): 40 to 158 s each on 16 vCPUs (AMD EPYC, Intel Xeon)."]}